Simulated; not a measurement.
{"material": "C2/m CuAl(001) on R3m InSe(0001)", "family": "metals on semiconductors and insulators", "design": {"substrate": "InSe R3m", "film": "CuAl", "fit": 1}, "method": "One abrupt interface between two stoichiometric slabs in vacuum, at 0 K, with the film strained to the substrate. Indices are on the axes of each space group's standard setting. Each crystal was relaxed beforehand in r²SCAN+rVV10 in VASP. The learned potential PET-MAD ranked its faces and endings, and with D3 chose the arrangement, and but for magnetic metals and some other magnets set the film's thinning and inner displacements and each slab's far face, which DFT holds as they are. r²SCAN+rVV10 in our DFT code (PAW, 480 eV, dipole correction) relaxed up to 6 Å on each side of the interface, and the same atoms of each slab alone, for up to three pairs of endings. The values are those of the pair with the highest work of separation less the cost of its two cuts, which is the potential's less what the bare slabs gain in DFT. Band edges are those of the unstrained bulk crystals in HSE06, plus any spin–orbit shift from r²SCAN in VASP, lined up by the atoms' potentials in each slab's middle, and followed to the interface along any field there.", "check_against_measurements": {"summary": "The barriers were compared with published measurements on 249 pairs, whatever face was measured and with a pair's two barriers related by its measured gap, and were 0.45 eV off for electrons and 0.53 for holes (root mean square), with the largest misses on wide gaps. Their differences between two substrates under one metal beat predicting none, though for electrons only narrowly without the gaps of over 5 eV, but those between two metals on one substrate didn't: they were 0.44 eV off against 0.38, though 70% of those measured at 0.2 eV or more had the right sign. The works were compared with those of 62 pairs, mostly from liquid drops on ceramics or glass and then raised by 28% (the median by which the solid metals' calculated surface energies exceed their liquids' measured surface tensions), and were 0.76 J/m² too high on average, most of all on nitrides, SiC and diamond, and their differences were worse than predicting none (1.04 against 0.54 J/m²). The dipole is unchecked. Where two metals' barriers were calculated to differ by 0.65 eV or more, the measured difference was typically a third of that, so a ranking of metals is the calculation's, and may not hold in real contacts. The 25 electron barriers that were calculated at 0.6 eV or less, with 1.5 eV or more for holes, were 0.5 eV too low on average. About a fifth of the library was added after this comparison: most of its magnets, ordered alloys and semimetals, every crystal of over 24 atoms, and those with Pr, Nd or a noble gas. Eleven electron barriers with those metals, seven of them Cr's, were then 0.77 eV off, or 0.43 without Cr on BN, which was 2.2 eV too low. Three more were stopped unfinished.", "properties": {"electron barrier": {"bar": "missed, with an error in a change of substrate of 0.63 eV, against a bar of 0.40 and 1.31 for predicting no change", "least_change_taken_as_resolved": "0.65 eV"}, "hole barrier": {"bar": "missed, with an error in a change of substrate of 0.80 eV, against a bar of 0.40 and 1.71 for predicting no change", "least_change_taken_as_resolved": "0.8 eV"}}, "failed": {"a barrier's change between two metals on one substrate": "an error of 0.44 eV, against a bar of 0.40 and 0.38 for predicting no change", "work of separation": "an error in a change of 1.04 J/m², against a bar of 0.45 and 0.54 for predicting no change"}}, "known_limit": "Against measurements of liquid metals on crystals with a gap, this method's works of separation did worse than predicting no change. They are those of ideal, clean faces, and can be many times the measured ones, above all on diamond, SiC and nitrides. Our DFT code often warns that a k-mesh, which is shifted off Γ, lacks the crystal's symmetry. For 107 bulk crystals with that warning, the HSE06 gaps were within 0.1 eV of VASP's. Its effect on the slabs is untested.", "warnings": ["Nothing tests how far the two crystals would react in time, or whether this interface could be grown. Other faces, endings or oxygen contents can give very different values."], "caution": "Some of these results are doubtful; see the notes after them.", "substrate": {"formula": "InSe", "space_group": "R3m", "lattice_lengths_A": [4.022, 4.022, 25.297], "face": "(0001)", "cells_in_the_ending": 1, "outer_planes_before_relaxing": "Se, In at 1.3 Å", "on_the_relaxed_bare_face": "each element's outermost atom lies at a depth of 0.0 Å for Se and 1.3 Å for In", "hse06_gap_eV": 1.12, "r2scan_rvv10_gap_without_spin_orbit_coupling_eV": 0.8, "spin_orbit_coupling_included": true, "bare_ionisation_energy_eV": 5.68, "bare_electron_affinity_eV": 4.55}, "film": {"formula": "CuAl", "space_group": "C2/m", "lattice_lengths_A": [11.932, 4.062, 6.834], "face": "(001)", "cells_in_the_ending": 1, "outer_planes_before_relaxing": "Cu₂, Al₂ at 1.4 Å, Al at 1.7 Å, Cu₂ at 3.0 Å", "on_the_relaxed_bare_face": "each element's outermost atom lies at a depth of 0.0 Å for Cu and 1.2 Å for Al", "note": "The lattice lengths are the unstrained crystal's, and the bare levels the strained film's.", "bare_work_function_eV": 4.47}, "fit": "3 cells of CuAl(001) on 5 of InSe(0001), with [010] along [1-210], in 70.0 Å² and 150 atoms; the film is strained by −1.0% and −2.7% in the plane and +1.7% along its normal", "values": {"electron_barrier_eV": -0.19, "hole_barrier_eV": 1.31, "work_of_separation_J_per_m2": 0.72, "shortest_distance_across_A": 2.44, "interface_dipole_eV": 0.1}, "standard_errors": {"electron_barrier_eV": 0.2, "hole_barrier_eV": 0.2, "interface_dipole_eV": 0.2}, "definitions": {"electron_barrier_eV": "The substrate's conduction edge less the Fermi level.", "hole_barrier_eV": "The Fermi level less the substrate's valence edge.", "work_of_separation_J_per_m2": "The energy to part the interface into two relaxed slabs, with the film still strained.", "shortest_distance_across_A": "The shortest distance between an atom of the substrate and one of the film.", "interface_dipole_eV": "How far joining raises the film's levels against the substrate's, from where a common vacuum level puts them.", "standard_errors": "Rough allowances for tied endings, a field in a slab, charge in r²SCAN's bands or a semimetal's gap on the k-mesh. They aren't statistical, and leave out the method's own error."}, "search": ["the learned potential PET-MAD, with D3's dispersion, relaxed 48 placings of 3 pairs of endings, and has a work of separation of 0.89 J/m² for this one", "InSe ends, before relaxing and in one cell of its face, in Se, In at 1.3 Å", "CuAl ends, before relaxing and in one cell of its face, in Cu₂, Al₂ at 1.4 Å, Al at 1.7 Å, Cu₂ at 3.0 Å"], "other_endings": ["in the same DFT with CuAl ending in Cu₂, CuAl₂ at 1.3 Å, Cu₂ at 2.7 Å, which ranks 0.13 J/m² behind: electron barrier −0.07 eV, hole barrier 1.20 eV, dipole +0.33 eV and work of separation 0.66 J/m², with a bare work function of 4.81 eV for CuAl and Cu–Se nearest across (its joined cell's furthest atom, of Se, moved 0.20 Å; less sure, for charge in r²SCAN's own bands and a negative barrier)", "in the same DFT with CuAl ending in CuAl₂, Cu₂ at 1.3 Å, Al₂ at 2.7 Å, which ranks 0.29 J/m² behind: electron barrier −0.21 eV, hole barrier 1.33 eV, dipole −0.40 eV and work of separation 0.43 J/m², with a bare work function of 3.94 eV for CuAl and Al–Se nearest across (its joined cell's furthest atom, of Al, moved 0.42 Å; less sure, for charge in r²SCAN's own bands and a negative barrier)"], "bonding": "shortest distance across 2.44 Å (Cu–Se, the film's atom first); contacts within 1.17 times their covalent radii and 0.7 Å of both atoms' shortest: Cu–Se 8.6 per nm² at 2.44–2.81 Å", "structure": {"cell_A": [[4.022, 0.0, 0.0], [-2.011, 17.416, 0.0], [0.0, 0.0, 53.76]], "symbols": "Se In In Se Se In In Se Se In In Se Se In In Se Se In In Se Se In In Se Se In In Se Se In In Se Se In In Se Se In In Se Se In In Se Se In In Se Se In In Se Se In In Se Se In In Se Al Cu Al Cu Cu Al Al Al Cu Cu Al Cu Al Cu Cu Al Al Al Cu Cu Al Cu Al Cu Cu Al Al Al Cu Cu Al Cu Al Cu Cu Al Al Al Cu Cu Al Cu Al Cu Cu Al Al Al Cu Cu Al Cu Al Cu Cu Al Al Al Cu Cu Al Cu Al Cu Cu Al Al Al Cu Cu Al Cu Al Cu Cu Al Al Al Cu Cu Al Cu Al Cu Cu Al Al Al Cu Cu", "substrate_atoms": 60, "positions_from_the_learned_potential_A": [[2.02, 3.49, 6.85], [0.0, 2.33, 8.13], [-0.0, 2.32, 10.92], [4.02, 0.0, 12.19], [-0.0, 2.32, 15.3], [2.01, 1.16, 16.57], [2.01, 1.16, 19.35], [0.0, 2.32, 20.62], [2.01, 1.16, 23.73], [-2.01, 17.41, 24.97], [2.17, 3.46, 27.74], [2.18, 1.14, 29.03], [0.0, 6.97, 6.85], [2.02, 5.81, 8.13], [2.01, 5.81, 10.92], [2.01, 3.48, 12.19], [2.01, 5.81, 15.3], [0.0, 4.64, 16.57], [0.0, 4.64, 19.35], [2.01, 5.81, 20.62], [-0.0, 4.64, 23.73], [2.01, 3.49, 24.97], [-0.0, 6.91, 27.86], [0.16, 4.52, 29.14], [2.02, 10.46, 6.85], [0.0, 9.29, 8.13], [0.0, 9.29, 10.92], [0.0, 6.97, 12.19], [-0.0, 9.29, 15.3], [2.01, 8.13, 16.57], [2.01, 8.13, 19.35], [0.0, 9.29, 20.62], [2.01, 8.13, 23.73], [-0.0, 6.96, 24.99], [1.83, 10.54, 27.81], [2.01, 8.18, 29.14], [0.0, 13.94, 6.85], [2.02, 12.78, 8.13], [2.01, 12.77, 10.92], [2.01, 10.45, 12.19], [2.01, 12.77, 15.3], [0.0, 11.61, 16.57], [0.0, 11.61, 19.35], [2.01, 12.77, 20.62], [-0.0, 11.61, 23.73], [2.01, 10.45, 24.99], [-0.1, 13.85, 27.77], [-0.2, 11.62, 29.22], [0.0, 0.01, 6.85], [0.0, 16.26, 8.13], [0.0, 16.25, 10.92], [0.0, 13.93, 12.19], [0.0, 16.25, 15.3], [2.01, 15.09, 16.57], [2.01, 15.09, 19.35], [0.0, 16.25, 20.62], [2.01, 15.09, 23.73], [-0.0, 13.93, 24.97], [-1.88, 17.36, 27.77], [1.89, 15.05, 29.1], [2.86, 3.81, 46.91], [0.85, 5.2, 46.91], [0.85, 0.77, 46.79], [0.85, 3.06, 45.71], [2.86, 1.54, 45.67], [0.85, 5.29, 44.36], [2.87, 3.33, 44.12], [0.85, 1.4, 43.88], [2.86, 5.16, 42.62], [0.85, 3.59, 42.59], [2.86, 0.06, 41.32], [0.85, 1.46, 41.3], [2.86, 2.86, 41.28], [2.86, 5.12, 40.01], [0.85, 3.55, 39.94], [0.85, 1.5, 38.67], [0.85, 5.37, 38.45], [2.86, 3.42, 38.23], [2.86, 1.37, 36.96], [-1.16, 17.22, 36.88], [0.84, 2.06, 35.6], [2.86, 3.46, 35.61], [0.85, 4.86, 35.6], [2.84, 1.36, 34.29], [-1.16, 17.19, 34.3], [2.81, 3.56, 32.93], [0.8, 1.49, 32.65], [0.85, 5.42, 32.64], [0.74, 3.44, 31.33], [2.8, 1.75, 31.31], [-1.16, 15.42, 46.91], [0.85, 16.81, 46.91], [0.85, 12.38, 46.79], [0.85, 14.68, 45.71], [-1.16, 13.15, 45.67], [0.85, 16.9, 44.36], [-1.16, 14.94, 44.12], [0.85, 13.01, 43.88], [-1.16, 16.77, 42.62], [0.85, 15.2, 42.59], [-1.16, 11.67, 41.32], [0.85, 13.07, 41.3], [-1.16, 14.47, 41.28], [-1.16, 16.73, 40.01], [0.85, 15.16, 39.94], [0.85, 13.11, 38.67], [0.85, 16.98, 38.45], [-1.16, 15.03, 38.23], [-1.16, 12.98, 36.96], [0.85, 11.42, 36.88], [0.86, 13.68, 35.61], [-1.16, 15.08, 35.61], [0.85, 16.5, 35.57], [-1.14, 12.97, 34.32], [0.85, 11.38, 34.3], [-1.12, 15.14, 32.96], [0.89, 13.07, 32.66], [0.85, 17.01, 32.6], [0.91, 15.0, 31.34], [-1.1, 13.32, 31.29], [0.85, 9.61, 46.91], [-1.16, 11.01, 46.91], [2.86, 6.58, 46.79], [2.86, 8.87, 45.71], [0.85, 7.35, 45.67], [-1.16, 11.1, 44.36], [0.85, 9.14, 44.12], [2.86, 7.2, 43.88], [0.85, 10.96, 42.62], [2.86, 9.4, 42.59], [0.85, 5.86, 41.32], [2.86, 7.26, 41.3], [0.85, 8.67, 41.28], [0.85, 10.92, 40.01], [2.86, 9.36, 39.94], [2.86, 7.31, 38.67], [-1.16, 11.17, 38.45], [0.85, 9.23, 38.23], [0.85, 7.18, 36.96], [2.86, 5.61, 36.88], [2.87, 7.88, 35.63], [0.85, 9.28, 35.62], [-1.16, 10.68, 35.59], [0.86, 7.16, 34.35], [2.87, 5.57, 34.33], [0.86, 9.34, 32.97], [2.89, 7.26, 32.7], [-1.17, 11.19, 32.63], [2.89, 9.18, 31.35], [0.88, 7.55, 31.33]], "relaxed_positions_A": [[2.02, 3.49, 6.85], [0.0, 2.33, 8.13], [0.0, 2.32, 10.92], [4.02, 0.0, 12.19], [0.0, 2.32, 15.3], [2.01, 1.16, 16.57], [2.01, 1.16, 19.35], [0.0, 2.32, 20.62], [2.01, 1.16, 23.73], [-2.0, 17.42, 24.98], [2.13, 3.48, 27.74], [2.14, 1.16, 29.02], [0.0, 6.97, 6.85], [2.02, 5.81, 8.13], [2.01, 5.81, 10.92], [2.01, 3.48, 12.19], [2.01, 5.81, 15.3], [0.0, 4.64, 16.57], [0.0, 4.64, 19.35], [2.01, 5.81, 20.62], [0.0, 4.64, 23.73], [2.01, 3.49, 24.97], [-0.04, 6.89, 27.84], [0.12, 4.51, 29.16], [2.02, 10.46, 6.85], [0.0, 9.29, 8.13], [0.0, 9.29, 10.92], [0.0, 6.97, 12.19], [0.0, 9.29, 15.3], [2.01, 8.13, 16.57], [2.01, 8.13, 19.35], [0.0, 9.29, 20.62], [2.01, 8.13, 23.73], [0.0, 6.97, 25.01], [1.8, 10.53, 27.81], [1.97, 8.17, 29.13], [0.0, 13.94, 6.85], [2.02, 12.78, 8.13], [2.01, 12.77, 10.92], [2.01, 10.45, 12.19], [2.01, 12.77, 15.3], [0.0, 11.61, 16.57], [0.0, 11.61, 19.35], [2.01, 12.77, 20.62], [0.0, 11.61, 23.73], [2.02, 10.45, 25.01], [-0.13, 13.85, 27.77], [-0.22, 11.63, 29.22], [0.0, 0.01, 6.85], [0.0, 16.26, 8.13], [0.0, 16.25, 10.92], [0.0, 13.93, 12.19], [0.0, 16.25, 15.3], [2.01, 15.09, 16.57], [2.01, 15.09, 19.35], [0.0, 16.25, 20.62], [2.01, 15.09, 23.73], [-0.01, 13.93, 24.98], [-1.92, 17.37, 27.76], [1.86, 15.06, 29.09], [2.86, 3.8, 46.96], [0.85, 5.19, 46.97], [0.85, 0.76, 46.85], [0.85, 3.05, 45.77], [2.87, 1.53, 45.72], [0.86, 5.28, 44.42], [2.87, 3.32, 44.17], [0.86, 1.38, 43.94], [2.87, 5.14, 42.68], [0.86, 3.58, 42.65], [2.87, 0.04, 41.37], [0.86, 1.44, 41.36], [2.87, 2.85, 41.34], [2.87, 5.1, 40.07], [0.86, 3.54, 40.0], [0.85, 1.49, 38.73], [0.86, 5.35, 38.51], [2.87, 3.41, 38.28], [2.87, 1.36, 37.01], [-1.15, 17.21, 36.94], [0.84, 2.03, 35.65], [2.86, 3.45, 35.65], [0.85, 4.87, 35.63], [2.84, 1.36, 34.33], [-1.16, 17.16, 34.33], [2.8, 3.54, 32.94], [0.8, 1.44, 32.66], [0.84, 5.42, 32.63], [0.74, 3.4, 31.33], [2.8, 1.74, 31.3], [-1.16, 15.41, 46.96], [0.85, 16.8, 46.97], [0.85, 12.37, 46.85], [0.85, 14.66, 45.77], [-1.16, 13.14, 45.72], [0.86, 16.89, 44.42], [-1.15, 14.93, 44.17], [0.86, 13.0, 43.94], [-1.16, 16.75, 42.68], [0.86, 15.19, 42.65], [-1.16, 11.65, 41.37], [0.86, 13.05, 41.36], [-1.15, 14.46, 41.34], [-1.15, 16.71, 40.07], [0.86, 15.15, 40.0], [0.85, 13.1, 38.73], [0.86, 16.96, 38.51], [-1.15, 15.02, 38.28], [-1.16, 12.97, 37.01], [0.86, 11.4, 36.94], [0.86, 13.66, 35.67], [-1.15, 15.07, 35.66], [0.86, 16.5, 35.61], [-1.14, 12.97, 34.38], [0.86, 11.36, 34.35], [-1.1, 15.13, 32.97], [0.9, 13.03, 32.69], [0.85, 17.0, 32.61], [0.94, 14.95, 31.36], [-1.09, 13.3, 31.31], [0.85, 9.6, 46.96], [-1.16, 11.0, 46.97], [2.86, 6.56, 46.85], [2.87, 8.86, 45.77], [0.85, 7.33, 45.72], [-1.15, 11.08, 44.42], [0.86, 9.12, 44.17], [2.87, 7.19, 43.94], [0.85, 10.95, 42.68], [2.87, 9.38, 42.65], [0.86, 5.85, 41.37], [2.87, 7.25, 41.36], [0.86, 8.65, 41.34], [0.86, 10.91, 40.07], [2.87, 9.34, 40.0], [2.87, 7.29, 38.73], [-1.15, 11.16, 38.51], [0.86, 9.21, 38.28], [0.86, 7.16, 37.01], [2.87, 5.6, 36.94], [2.87, 7.85, 35.67], [0.86, 9.26, 35.66], [-1.15, 10.68, 35.63], [0.86, 7.16, 34.39], [2.87, 5.54, 34.35], [0.86, 9.34, 32.99], [2.88, 7.22, 32.7], [-1.15, 11.19, 32.66], [2.88, 9.16, 31.38], [0.87, 7.56, 31.34]], "largest_force_eV_per_A": 0.012}, "notes_on_the_results": {"warnings": ["The Fermi level has reached r²SCAN's own conduction band, whose carriers hold it back, so the barriers are less sure. The edges are read just behind the relaxed atoms.", "A negative barrier's size isn't reliable, since the edges were corrected after the charge had settled, and the k-mesh misses the band's extremum. It means that there is little or no barrier, and that the other is about the gap."]}, "run_times": ["structure search with the learned potential PET-MAD and D3 (150 atoms): 279 s on 16 vCPUs (AMD EPYC).", "r²SCAN+rVV10 potentials and edges of a bulk crystal in our DFT code (4 atoms): 8 s on 16 vCPUs (Intel Xeon).", "HSE06 band edges of a bulk crystal in our DFT code (4 atoms): 13 s on 16 vCPUs (AMD EPYC).", "r²SCAN+rVV10 relaxation of a slab in our DFT code, 7 runs (60 to 150 atoms): 68 to 776 s each on 16 vCPUs (AMD EPYC, Intel Xeon).", "r²SCAN+rVV10 single point of a slab in our DFT code, 7 runs (60 to 150 atoms): 88 to 564 s each on 16 vCPUs (AMD EPYC, Intel Xeon)."]}